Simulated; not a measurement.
{"formula": "BaZnAlF7", "space_group": "P2_1/c", "property": "Bader charges", "method": {"name": "r²SCAN, with Bader's analysis of the density", "program": "our DFT code", "known_error": "In our tests on over 100 crystals, our DFT code's and VASP's mean charges of an element differed by 0.01 e in the median, and by about 0.3 e at most, in perchlorates, where our DFT code's match a calculation with all the electrons."}, "notes": ["Sites are numbered by element in the order of the structure's list, and are given only where an element's atoms differ by 0.05 e or more.", "A Bader charge is not an oxidation state: in a salt it's usually smaller, and in an alloy it also counts how the atoms share the space.", "Our own script averages the atoms' charges, and gives any maximum of the density on a bond between two like atoms of a non-metal or metalloid to those atoms.", "The remaining notes are on the crystal's structure and ground state.", "The gap of a halide in r²SCAN is typically 25 to 35% too narrow, by our tests."], "values": {"mean_charges_e": {"Ba": 1.76, "Zn": 1.54, "Al": 2.64, "F": -0.85}, "charges_of_unlike_sites_e": {"F1": -0.86, "F2": -0.85, "F3": -0.78, "F4": -0.88, "F5": -0.85, "F6": -0.87, "F7": -0.84}, "mean_basin_volumes_Å3": {"Ba": 22.9, "Zn": 8.7, "Al": 3.0, "F": 13.1}}, "structure": {"cell": {"a": 5.306, "b": 10.672, "c": 8.968, "beta": 94.69}, "sites": [["Ba", "4e", 0.2229, 0.1681, 0.0417], ["Zn", "4e", 0.1867, 0.563, 0.1136], ["Al", "4e", 0.3091, 0.6216, 0.7367], ["F", "4e", 0.0223, 0.5263, 0.7287], ["F", "4e", 0.1175, 0.7358, 0.2086], ["F", "4e", 0.1557, 0.0952, 0.4976], ["F", "4e", 0.2894, 0.594, 0.5355], ["F", "4e", 0.3269, 0.6494, 0.9343], ["F", "4e", 0.4117, 0.2106, 0.7802], ["F", "4e", 0.4966, 0.0223, 0.2611]], "relaxed_in": "r²SCAN", "starting_structure": "a guess, made by putting other elements into another crystal's structure, and relaxing or resizing it with learned potentials"}, "ground_state": {"method": "r²SCAN", "program": "our DFT code", "energy_above_hull_meV_per_atom": 0, "magnetic_order": "none"}, "run_times": {"this_property": ["Our DFT code, r²SCAN single point with Bader charges (40 atoms, 84 k-points): 25 s on 16 vCPUs (AMD EPYC)."]}}